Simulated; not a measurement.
{"formula": "Fr2KAl3F12", "space_group": "R-3m", "property": "effective masses", "method": {"name": "r²SCAN without spin–orbit coupling or phonons, as the bare bands' conductivity masses, averaged over each edge's carriers at 300 K", "program": "The DFT code and BoltzTraP2 26.3.1"}, "notes": ["A carrier's mass is the harmonic mean over directions.", "The distance to the next band is the least at one k-point, among the states within 0.1 eV of the edge.", "Spin–orbit coupling on its heavy atoms can change the masses markedly.", "Coordinates of k are in the reciprocal axes of the conventional cell.", "The remaining notes are on the crystal's structure and ground state.", "Nearly all the compounds of Fr from which the hull is built are copies of like elements' compounds, so a missing competing phase is likelier than usual.", "The gap of a halide in r²SCAN is typically 25 to 35% too narrow, by our tests."], "caution": "Some of these results are doubtful; see the notes after them.", "values": {"electron_mass_mₑ": 0.46, "electron_masses_by_direction_mₑ": {"in the ab plane": 0.44, "along c": 0.5}, "electron_density_of_states_mass_mₑ": 0.46, "effective_density_of_conduction_states_at_300_K_per_cm3": 7.7e+18, "conduction_bottom_at": "Γ", "distance_to_the_next_conduction_band_eV": 2.35, "hole_mass_mₑ": 15, "hole_masses_by_direction_mₑ": {"in the ab plane": 12, "along c": 32}, "hole_density_of_states_mass_mₑ": 20, "effective_density_of_valence_states_at_300_K_per_cm3": 2.3e+21, "valence_top_at": "zone-boundary point k = (0, 0, 1.5)", "distance_to_the_next_valence_band_eV": 0.0}, "structure": {"cell": {"a": 7.084, "c": 19.149}, "sites": [["Fr", "6c", 0, 0, 0.3829], ["K", "3a", 0, 0, 0], ["Al", "9d", 0.5, 0, 0.5], ["F", "18h", 0.1241, 0.8759, 0.1617], ["F", "18h", 0.1576, 0.8424, 0.7418]], "relaxed_in": "r²SCAN", "starting_structure": "a guess, made by putting other elements into another crystal's structure, with its cell estimated from like compounds, by learned potentials and a fit to DFT's volumes"}, "ground_state": {"method": "r²SCAN", "program": "dft", "energy_above_hull_meV_per_atom": 0, "magnetic_order": "none"}, "notes_on_the_results": {"notes": ["With spin–orbit coupling the valence top is at Γ, so the holes' masses may differ from these."], "on_the_method": {"known_error": "We have no test on bands as narrow as its holes', whose masses depend strongly on the functional, and whose real carriers often hop as small polarons, while in our tests the electrons' masses of 12 semiconductors were 8% off HSE06's."}}, "run_times": {"this_property": ["r²SCAN single point with band energies (18 atoms, 50 k-points, bands at 32 k-points): 14 s on 4 vCPUs (AMD EPYC).", "r²SCAN single point with band energies, 4 runs (18 atoms, 50 k-points): from 7 s (bands at 73 k-points) to 24 s (bands at 320 k-points) on 16 vCPUs (AMD EPYC), summing to 68 s.", "BoltzTraP2, band interpolation and Boltzmann transport (18 atoms, 10 bands, 261 irreducible k-points): 6 s on 4 vCPUs (AMD EPYC).", "Together these used 19 vCPU-minutes."]}}